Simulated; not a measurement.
{"title": "Diffusion of Pd through ordered TiTaN₂, as an interstitial", "series": ["Guests in ordered TiTaN₂, between the sites", "Pd in conducting nitrides, between the sites"], "method": "Plane-wave PAW DFT in our DFT code, in a neutral periodic cell of the ideal crystal, of fixed size, at 0 K, with no zero-point energy or spin–orbit coupling. The learned potential PET-OMat-S 1.0 proposed starting structures, and gives none of the values. r²SCAN relaxed them with quicker settings: a 2×2×2 k-mesh, a smearing of 0.2 eV, coarser grids, larger cores for a host's late metals, and plane waves that fade out around 390 eV. r²SCAN's energies are single points at those structures, on a 6×6×6 mesh (interpolated from a coarser one) with that cutoff at 510 eV and a search for lower electronic and magnetic states, and are extrapolated from a smearing of 0.1 eV to none. PBEsol, RPBE and optB86b-vdW gave single points on the coarse mesh, with spin only where r²SCAN has moments and with those structures stretched to each one's own lattice, and take r²SCAN's correction for the mesh. Tantalum has 13 valence electrons.", "search": "The potential found 15 forms and tried 46 paths between them. r²SCAN then made 17 relaxations, screened the saddles that could matter by single points, and made 6 climbing-image elastic bands, from bent starts. No saddle's vibrations were calculated. The search lets the guest push out a host atom that stays near, but adds no other defect to the ideal crystal. This is diffusion through the perfect lattice, while in a real film grain boundaries are often much faster.", "definitions": "The migration barrier is the highest saddle of the lowest path found on which the guest can travel without end, over the defect's lowest form. The highest saddle over the guest's own element is the solution energy plus the barrier. The guest comes from face-centred cubic Pd. A relaxation volume is by how much the defect would swell the crystal at a fixed shape (which the bulk modulus also assumes), and directions are on the conventional cell's three axes.", "known_errors": "Interstitials' barriers in compounds haven't been checked against measurements. In tests, a final mesh 1.6 times as dense moved 9 barriers by 0.01 eV on average (0.4% of their size, and 0.03 eV at most), and 21 vacancies' formation energies by 0.03 eV on average (1.4% of their size, and 0.13 eV at most). Cells of twice the size moved 14 barriers by 0.09 eV on average (3.0% of their size, and 0.39 eV at most), and 12 vacancies' formation energies by 0.07 eV on average (2.3% of their size, and 0.29 eV at most). VASP in our DFT code's place moved 7 barriers by 0.01 eV on average (0.3% of their size, and 0.02 eV at most), and 4 vacancies' formation energies by 0.01 eV on average (0.3% of their size, and 0.02 eV at most). The search can miss a lower path or form. Of 53 routes that a test searched again, twice as hard and with other potentials, 4 ended with a saddle or a resting form over 0.1 eV lower, and 2 with one that much higher, by up to 23% of the barrier. ", "host": {"name": "ordered TiTaN₂", "structure": "rock salt with its two metals in the γ-LiFeO₂ order, as a model of the random alloy", "space_group": "I4_1/amd (141)", "r²SCAN lattice constants, Å": [4.319, 4.319, 8.647], "r²SCAN bulk modulus, GPa": 322, "supercell": "128 sites, at least 12.22 Å from their images", "formation energy, eV per atom": {"r²SCAN": -1.5, "PBEsol": -1.53, "RPBE": -1.12, "optB86b-vdW": -1.53}, "r²SCAN mean Bader charges, e": {"Ti": 1.74, "Ta": 2.06, "N": -1.9}}, "values": {"migration barrier, eV": {"r²SCAN": 0.86, "PBEsol": 0.76, "RPBE": 0.72, "optB86b-vdW": 0.76}, "solution energy, eV": {"r²SCAN": 8.55, "PBEsol": 9.05, "RPBE": 8.38, "optB86b-vdW": 8.81}, "highest saddle over the guest's own element, eV": {"r²SCAN": 9.41, "PBEsol": 9.82, "RPBE": 9.1, "optB86b-vdW": 9.57}, "directions": "That barrier is for travel along [0 1 0] or any equivalent.", "migration barrier in all three dimensions, eV": {"r²SCAN": 0.93, "PBEsol": 0.97, "RPBE": 0.87, "optB86b-vdW": 0.93}, "agreement": "r²SCAN, PBEsol, RPBE and optB86b-vdW put the migration barrier from 0.72 to 0.86 eV, a spread of 16% of r²SCAN's value."}, "rates": {"about": "Each is log₁₀ of a rate in s⁻¹, as ν exp(−E/kT) with that functional's energy. ν is 2.7 THz, the frequency in a sine-shaped well of the limiting hop's r²SCAN height, length and mass. That leaves out the entropy and the number of equivalent hops, which can add two or more decades, and an error of 0.1 eV is 0.75 decades at 400 °C.", "one interstitial's passages over the highest saddle": {"100 °C": {"r²SCAN": 0.9, "PBEsol": 2.1, "RPBE": 2.7, "optB86b-vdW": 2.2}, "400 °C": {"r²SCAN": 6.0, "PBEsol": 6.7, "RPBE": 7.0, "optB86b-vdW": 6.7}, "800 °C": {"r²SCAN": 8.4, "PBEsol": 8.8, "RPBE": 9.0, "optB86b-vdW": 8.9}}}, "the lowest form, in r²SCAN": {"form": "The guest lies off the sites, 1.55 Å from the nearest.", "guest's nearest atoms' distances, Å": {"N": [1.98, 1.98, 2.37, 2.38], "Ti": [2.22, 2.22]}, "guest's Bader charge, e": -0.06, "guest's Bader volume, Å³": 12.6, "guest's moment, μB": 0.0, "relaxation volume, Å³": 25.0, "atoms around the guest (x y z from it, Å)": "N 0.37 -1.40 -1.35; N 0.37 1.40 1.35; Ti 0.60 1.51 -1.51; Ti 0.60 -1.51 1.51; N -1.79 -1.09 1.12; N -1.79 1.10 -1.11; Ta -1.95 -1.22 -1.21; Ta -1.94 1.22 1.22; Ta 2.51 -1.03 -1.00; Ta 2.51 1.03 1.00; N 2.58 -1.14 1.21; N 2.58 1.15 -1.20"}, "the highest saddle, in r²SCAN": {"on a hop in which": "the guest moves 2.16 Å", "guest's nearest atoms' distances, Å": {"N": [1.95, 1.96], "Ti": [2.15], "Ta": [2.32]}, "guest's Bader charge, e": -0.09, "guest's Bader volume, Å³": 12.7, "guest's moment, μB": 0.0, "relaxation volume, Å³": 25.5, "atoms around the guest (x y z from it, Å)": "N 0.00 1.24 -1.51; N 0.00 -1.52 1.24; Ti 0.00 1.56 1.49; Ta 0.00 -1.60 -1.68; N 2.11 1.07 1.00; N -2.11 1.07 1.00; Ta 2.23 -1.21 0.93; Ta -2.23 -1.20 0.93; Ti 2.22 0.93 -1.23; Ti -2.22 0.93 -1.24; N 2.09 -1.26 -1.32; N -2.10 -1.26 -1.32; N 0.00 0.97 3.30; Ti 0.00 -1.24 3.21; N 0.00 3.37 0.90"}, "path": {"about": "Energies here are r²SCAN's with the quicker settings, over form A, which is the lowest with the final ones. These hops can be repeated without end, and each round advances the guest by 2.16 Å along [0 1 0] on average.", "forms": {"A": {"energy, eV": 0.0, "form": "The guest lies off the sites, 1.55 Å from the nearest."}}, "hops": [{"from": "A", "to": "A", "in which": "the guest moves 2.16 Å", "top, eV": 0.87}]}, "run_times": ["r²SCAN relaxation of the perfect supercell, in our DFT code (128 atoms): 82 s on 16 vCPUs (AMD EPYC).", "r²SCAN single points at the full cutoff, on the fine mesh with a search for lower electronic states, and on the coarse mesh, in our DFT code (128 atoms): 733 s on 32 vCPUs (AMD EPYC).", "single points in PBEsol, RPBE, optB86b-vdW, in our DFT code (128 atoms): 118 s on 8 vCPUs (AMD EPYC).", "relaxations of a reference crystal or molecule in each functional, in our DFT code, 10 runs (1 to 8 atoms): 5 to 110 s each on 8 vCPUs (AMD EPYC, Intel Xeon).", "a search for forms and paths with the learned potential PET-OMat-S 1.0, which only proposes structures (129 atoms): 781 s on 8 vCPUs (AMD EPYC).", "a stretch of the search for the lowest path, which is many r²SCAN relaxations and elastic bands, in our DFT code (129 atoms): 267 s on one H100.", "r²SCAN single points at the full cutoff, on the fine mesh with a search for lower electronic states, and on the coarse mesh, in our DFT code, 4 runs (129 atoms): 45 to 50 s each on one H100.", "single points in PBEsol, RPBE, optB86b-vdW, in our DFT code (129 atoms): 28 s on one H100."]}